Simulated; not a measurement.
{"series": "Wet etching by OH⁻, with 3 further water molecules: Si–OH, with OH or CH₃ on the centre", "what_changes": "the number of CH₃ groups on the centre", "about": "These values are gathered from the members' own records, and the series may have further members that aren't given here. A pair of members is compared in the methods that have both. The methods disagree on it if two put it in opposite orders, each by more than any stated margin, and it's otherwise too close to tell if one is within that margin. Signs are counted likewise. A percentage is null where the mean size is within the margin. Agreement between methods doesn't show that they're right.", "quantities": [{"quantity": "the free-energy barrier at 25 °C, in kJ/mol, as the largest rise from the separate reactants, their complex or an intermediate", "methods_and_checks": ["Each cluster is a free molecule, whose name gives the bond that breaks after a dash, or as atoms 1 and 2 of its SMILES, and one step's rate isn't a film's etch rate. The functionals' values are def2-TZVPD single points by PySCF 2.15.1, in SMD water unless another continuum is named, on B3LYP-D4's structures, which a learned potential proposed, and with B3LYP-D4's vibrations. Any CCSD(T) is Psi4 1.11's DLPNO, with MP2's correction to the basis limit and ωB97M-V's solvation. The separate reactants are the cluster alone, and the etchant with its waters, each at 1 mol/L but for water, which is pure. Every method's barrier is along the path whose top is the lowest found by ωB97M-V, though it may start from a minimum beside that path, and every method's highest free energy is on that same path, which needn't be the lowest by the other methods. These calculations missed their check against measurements. ωB97M-V's barriers are 13 kJ/mol (17%) off on average for molecules in water, and order 49 of 53 clearly different pairs rightly, but its differences are about as far off as the measured ones are large. Against films' etch rates it's 27 kJ/mol (30%) off for Si, Ge and their compounds, and 44 (54%) too low for metals' oxides. It orders only 24 of 35 clear pairs of films rightly, and wrongly makes nitride faster than silica in dilute HF, and Ge slower than Si in H₂O₂.", "Water's own path also runs in such a bath, so a barrier above water's doesn't mean that this etchant slows the step."], "members": [{"member": "Si(OH)₃–OH", "note": "Associative.", "ωB97M-V": 49.4, "PBE0-D3(BJ)": 54.1, "r²SCAN-D4": 51.3, "LC-ωPBE-D3(BJ)": 49.8, "CCSD(T)": 51.5, "ωB97M-V in C-PCM": 48.3}, {"member": "Si(CH₃)(OH)₂–OH", "note": "Associative.", "ωB97M-V": 48.5, "PBE0-D3(BJ)": 54.5, "r²SCAN-D4": 50.9, "LC-ωPBE-D3(BJ)": 57.7, "CCSD(T)": 52.3, "ωB97M-V in C-PCM": 50.2}, {"member": "Si(CH₃)₂(OH)–OH", "note": "Associative.", "ωB97M-V": 61.7, "PBE0-D3(BJ)": 67.9, "r²SCAN-D4": 65.1, "LC-ωPBE-D3(BJ)": 70.4, "CCSD(T)": 65.0, "ωB97M-V in C-PCM": 64.2}, {"member": "Si(CH₃)₃–OH", "note": "Associative.", "ωB97M-V": 75.2, "PBE0-D3(BJ)": 82.4, "r²SCAN-D4": 75.8, "LC-ωPBE-D3(BJ)": 84.6, "CCSD(T)": 79.0, "ωB97M-V in C-PCM": 74.8}], "agreement": {"margin": 4.0, "all methods": {"on_each_member's_sign": {"agree": 4, "disagree": 0}, "on_each_pair's_order": {"agree": 5, "disagree": 0, "too_close_to_tell": 1}}, "PBE0-D3(BJ) against ωB97M-V": {"on_each_member's_sign": {"agree": 4, "disagree": 0}, "on_each_pair's_order": {"agree": 5, "disagree": 0, "too_close_to_tell": 1}, "mean_difference": 6.03, "mean_absolute_difference_as_percent_of_the_mean_size": 10.3, "mean_absolute_difference_in_changes_between_members_as_percent_of_their_mean_size": 8.3}, "r²SCAN-D4 against ωB97M-V": {"on_each_member's_sign": {"agree": 4, "disagree": 0}, "on_each_pair's_order": {"agree": 5, "disagree": 0, "too_close_to_tell": 1}, "mean_difference": 2.07, "mean_absolute_difference_as_percent_of_the_mean_size": 3.5, "mean_absolute_difference_in_changes_between_members_as_percent_of_their_mean_size": 9.6}, "LC-ωPBE-D3(BJ) against ωB97M-V": {"on_each_member's_sign": {"agree": 4, "disagree": 0}, "on_each_pair's_order": {"agree": 5, "disagree": 0, "too_close_to_tell": 1}, "mean_difference": 6.92, "mean_absolute_difference_as_percent_of_the_mean_size": 11.8, "mean_absolute_difference_in_changes_between_members_as_percent_of_their_mean_size": 29.8}, "CCSD(T) against ωB97M-V": {"on_each_member's_sign": {"agree": 4, "disagree": 0}, "on_each_pair's_order": {"agree": 5, "disagree": 0, "too_close_to_tell": 1}, "mean_difference": 3.25, "mean_absolute_difference_as_percent_of_the_mean_size": 5.5, "mean_absolute_difference_in_changes_between_members_as_percent_of_their_mean_size": 6.1}, "ωB97M-V in C-PCM against ωB97M-V": {"on_each_member's_sign": {"agree": 4, "disagree": 0}, "on_each_pair's_order": {"agree": 5, "disagree": 0, "too_close_to_tell": 1}, "mean_difference": 0.675, "mean_absolute_difference_as_percent_of_the_mean_size": 2.4, "mean_absolute_difference_in_changes_between_members_as_percent_of_their_mean_size": 14.0}}}, {"quantity": "the path's highest free energy above the separate reactants at 25 °C, in kJ/mol", "methods_and_checks": ["Each cluster is a free molecule, whose name gives the bond that breaks after a dash, or as atoms 1 and 2 of its SMILES, and one step's rate isn't a film's etch rate. The functionals' values are def2-TZVPD single points by PySCF 2.15.1, in SMD water unless another continuum is named, on B3LYP-D4's structures, which a learned potential proposed, and with B3LYP-D4's vibrations. Any CCSD(T) is Psi4 1.11's DLPNO, with MP2's correction to the basis limit and ωB97M-V's solvation. The separate reactants are the cluster alone, and the etchant with its waters, each at 1 mol/L but for water, which is pure. Every method's barrier is along the path whose top is the lowest found by ωB97M-V, though it may start from a minimum beside that path, and every method's highest free energy is on that same path, which needn't be the lowest by the other methods. These calculations missed their check against measurements. ωB97M-V's barriers are 13 kJ/mol (17%) off on average for molecules in water, and order 49 of 53 clearly different pairs rightly, but its differences are about as far off as the measured ones are large. Against films' etch rates it's 27 kJ/mol (30%) off for Si, Ge and their compounds, and 44 (54%) too low for metals' oxides. It orders only 24 of 35 clear pairs of films rightly, and wrongly makes nitride faster than silica in dilute HF, and Ge slower than Si in H₂O₂.", "Water's own path also runs in such a bath, so a barrier above water's doesn't mean that this etchant slows the step."], "members": [{"member": "Si(OH)₃–OH", "ωB97M-V": 40.3, "PBE0-D3(BJ)": 45.2, "LC-ωPBE-D3(BJ)": 48.3, "CCSD(T)": 43.3, "ωB97M-V in C-PCM": 36.1}, {"member": "Si(CH₃)(OH)₂–OH", "ωB97M-V": 48.5, "PBE0-D3(BJ)": 54.5, "r²SCAN-D4": 46.0, "LC-ωPBE-D3(BJ)": 57.7, "CCSD(T)": 52.3, "ωB97M-V in C-PCM": 47.5}, {"member": "Si(CH₃)₂(OH)–OH", "ωB97M-V": 61.7, "PBE0-D3(BJ)": 67.9, "r²SCAN-D4": 61.2, "LC-ωPBE-D3(BJ)": 70.4, "CCSD(T)": 65.0, "ωB97M-V in C-PCM": 61.5}, {"member": "Si(CH₃)₃–OH", "ωB97M-V": 75.2, "PBE0-D3(BJ)": 82.4, "r²SCAN-D4": 75.8, "LC-ωPBE-D3(BJ)": 84.6, "CCSD(T)": 79.0, "ωB97M-V in C-PCM": 74.8}]}]}